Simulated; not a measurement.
{"material": "C2/c Ba₂ZnO₃(001) on P4mm PbTiO₃(100)", "family": "junctions of semiconductors and insulators", "design": {"substrate": "PbTiO3", "film": "Ba2ZnO3", "fit": 1}, "method": "One abrupt interface between two stoichiometric slabs in vacuum, at 0 K, with the film strained to the substrate. Indices are on the axes of each space group's standard setting. Each crystal was relaxed beforehand in r²SCAN+rVV10 in VASP. The learned potential PET-MAD ranked its faces and endings, and with D3 chose the arrangement, and but for magnetic metals and some other magnets set the film's thinning and inner displacements and each slab's far face, which DFT holds as they are. r²SCAN+rVV10 in our DFT code (PAW, 480 eV, dipole correction) relaxed up to 6 Å on each side of the interface, and the same atoms of each slab alone, for up to three pairs of endings. The values are those of the pair with the highest work of separation less the cost of its two cuts, which is the potential's less what the bare slabs gain in DFT. Band edges are those of the unstrained bulk crystals in HSE06, plus any spin–orbit shift from r²SCAN in VASP, lined up by the atoms' potentials in each slab's middle, and followed to the interface along any field there.", "check_against_measurements": {"summary": "The valence offsets were compared with published measurements on 103 pairs, whatever face was measured, and the conduction offsets on 40, many of them derived from measured gaps. They were 0.91 and 0.93 eV off (root mean square). Half of the valence offsets were within 0.38 eV, but 19 missed by over 1 eV, and the worst by 3.9 eV. Sorted afterwards, those with a face that is said to be made neutral by a partly filled plane, or with a warning of a field, did no better than predicting no change, and those with a gap of over 6 eV were about 1.2 eV off. The work and the dipole are unchecked. About a fifth of the library was added after this comparison: most of its magnets, ordered alloys and semimetals, every crystal of over 24 atoms, and those with Pr, Nd or a noble gas.", "properties": {"valence offset": {"bar": "missed, with a mean error in a change of 0.92 eV, against a bar of 0.35 and 1.76 for predicting no change", "least_change_taken_as_resolved": "0.95 eV"}, "conduction offset": {"bar": "missed, with a mean error in a change of 0.70 eV, against a bar of 0.35 and 1.42 for predicting no change", "least_change_taken_as_resolved": "0.95 eV"}}}, "known_limit": "Our DFT code often warns that a k-mesh, which is shifted off Γ, lacks the crystal's symmetry. For 107 bulk crystals with that warning, the HSE06 gaps were within 0.1 eV of VASP's. Its effect on the slabs is untested.", "warnings": ["Nothing tests how far the two crystals would react in time, or whether this interface could be grown. Other faces, endings or oxygen contents can give very different values."], "caution": "Some of these results are doubtful; see the notes after them.", "substrate": {"formula": "PbTiO3", "space_group": "P4mm", "lattice_lengths_A": [3.895, 3.895, 4.133], "face": "(100)", "cells_in_the_ending": 1, "outer_planes_before_relaxing": "TiO₂, PbO at 1.9 Å", "on_the_relaxed_bare_face": "each element's outermost atom lies at a depth of 0.0 Å for O, 0.2 Å for Ti and 1.8 Å for Pb", "hse06_gap_eV": 2.86, "r2scan_rvv10_gap_without_spin_orbit_coupling_eV": 2.0, "spin_orbit_coupling_included": true, "bare_ionisation_energy_eV": 6.13, "bare_electron_affinity_eV": 3.27}, "film": {"formula": "Ba2ZnO3", "space_group": "C2/c", "lattice_lengths_A": [5.803, 11.328, 12.557], "face": "(001)", "cells_in_the_ending": 1, "outer_planes_before_relaxing": "O, Ba at 0.5 Å, BaO at 1.4 Å, Zn at 1.6 Å", "on_the_relaxed_bare_face": "each element's outermost atom lies at a depth of 0.0 Å for O, 0.3 Å for Ba and 1.4 Å for Zn", "note": "The lattice lengths are the unstrained crystal's, and the bare levels the strained film's.", "hse06_gap_eV": 4.47, "r2scan_rvv10_gap_without_spin_orbit_coupling_eV": 3.44, "spin_orbit_coupling_included": true, "bare_ionisation_energy_eV": 5.16, "bare_electron_affinity_eV": 0.69}, "fit": "2 cells of Ba₂ZnO₃(001) on 4 of PbTiO₃(100), with [100] along [011], in 64.4 Å² and 172 atoms; the film is strained by +2.2% and −4.1% in the plane and +0.9% along its normal", "values": {"valence_offset_eV": -0.86, "conduction_offset_eV": 0.75, "work_of_separation_J_per_m2": 2.32, "shortest_distance_across_A": 1.84, "interface_dipole_eV": -1.83, "alignment": "straddling (type I), with the lower conduction edge in PbTiO₃ and the higher valence edge in PbTiO₃"}, "standard_errors": {}, "definitions": {"valence_offset_eV": "The film's valence edge less the substrate's.", "conduction_offset_eV": "The film's conduction edge less the substrate's.", "work_of_separation_J_per_m2": "The energy to part the interface into two relaxed slabs, with the film still strained.", "shortest_distance_across_A": "The shortest distance between an atom of the substrate and one of the film.", "interface_dipole_eV": "How far joining raises the film's levels against the substrate's, from where a common vacuum level puts them."}, "search": ["the learned potential PET-MAD, with D3's dispersion, relaxed 32 placings of 2 pairs of endings, and has a work of separation of 2.20 J/m² for this one", "PbTiO₃ ends, before relaxing and in one cell of its face, in TiO₂, PbO at 1.9 Å", "Ba₂ZnO₃ ends, before relaxing and in one cell of its face, in O, Ba at 0.5 Å, BaO at 1.4 Å, Zn at 1.6 Å"], "other_endings": ["in the same DFT with PbTiO₃ ending in PbO, TiO₂ at 1.9 Å, which ranks 1.54 J/m² behind: valence offset −0.81 eV, conduction offset +0.80 eV, dipole −0.83 eV and work of separation 0.78 J/m², with a bare ionisation energy of 5.17 eV for PbTiO₃ and O–Pb nearest across (its joined cell's furthest atom, of Pb, moved 0.89 Å)"], "bonding": "shortest distance across 1.84 Å (O–Ti, the film's atom first); contacts within 1.17 times their covalent radii and 0.7 Å of both atoms' shortest: O–Ti 6.2 per nm² at 1.84–2.06 Å, Ba–O 24.8 per nm² at 2.65–3.16 Å", "structure": {"cell_A": [[3.895, 4.133, 0.0], [-7.791, 8.266, 0.0], [0.0, 0.0, 50.4]], "symbols": "Pb O Ti O O Pb O Ti O O Pb O Ti O O Pb O Ti O O Pb O Ti O O Pb O Ti O O Pb O Ti O O Pb O Ti O O Pb O Ti O O Pb O Ti O O Pb O Ti O O Pb O Ti O O Pb O Ti O O Pb O Ti O O Pb O Ti O O Pb O Ti O O Pb O Ti O O Pb O Ti O O Pb O Ti O O Pb O Ti O O O Ba O Ba Zn O O Zn Ba O Ba O O Ba O Ba Zn O O Zn Ba O Ba O O Ba O Ba Zn O O Zn Ba O Ba O O Ba O Ba Zn O O Zn Ba O Ba O O Ba O Ba Zn O O Zn Ba O Ba O O Ba O Ba Zn O O Zn Ba O Ba O", "substrate_atoms": 100, "positions_from_the_learned_potential_A": [[0.01, 8.09, 6.66], [-1.95, 6.71, 6.65], [-1.94, 6.35, 8.5], [-1.95, 4.57, 8.51], [-3.9, 6.71, 8.53], [0.01, 8.25, 10.52], [-1.95, 6.69, 10.5], [-1.95, 6.36, 12.43], [-1.95, 4.58, 12.43], [-3.9, 6.68, 12.43], [-3.9, 4.15, 14.38], [-1.95, 6.68, 14.38], [-1.95, 6.36, 16.33], [-1.95, 4.58, 16.33], [-3.9, 6.68, 16.33], [-3.9, 4.15, 18.28], [-1.95, 6.68, 18.28], [-1.96, 6.32, 20.22], [-1.97, 4.55, 20.21], [-3.89, 6.71, 20.19], [-0.09, 8.18, 22.18], [-1.96, 6.64, 22.15], [-2.07, 6.17, 24.13], [-2.18, 4.39, 24.1], [-3.82, 6.9, 23.99], [-3.89, 8.09, 6.66], [-5.85, 6.71, 6.65], [-5.84, 6.35, 8.5], [-1.95, 8.7, 8.51], [-3.9, 10.84, 8.53], [-3.89, 8.25, 10.52], [-5.85, 6.69, 10.5], [-5.84, 6.36, 12.43], [-1.95, 8.71, 12.43], [-3.9, 10.81, 12.43], [-3.9, 8.28, 14.38], [-5.84, 6.68, 14.38], [-5.84, 6.36, 16.33], [-1.95, 8.71, 16.33], [-3.9, 10.81, 16.33], [-3.9, 8.28, 18.28], [-5.84, 6.68, 18.28], [-5.82, 6.38, 20.24], [-1.92, 8.74, 20.25], [-3.88, 10.85, 20.22], [-3.84, 8.33, 22.09], [-5.8, 6.77, 22.16], [-5.66, 6.53, 24.23], [-1.76, 8.87, 24.23], [-3.76, 10.88, 24.21], [-3.89, 12.23, 6.66], [1.95, 2.58, 6.65], [1.95, 2.21, 8.5], [-5.85, 8.7, 8.51], [-0.0, 2.58, 8.53], [-3.89, 12.38, 10.52], [1.94, 2.56, 10.5], [1.95, 2.23, 12.43], [-5.84, 8.71, 12.43], [0.0, 2.54, 12.43], [-0.0, 0.02, 14.38], [1.95, 2.54, 14.38], [1.95, 2.23, 16.33], [-5.84, 8.71, 16.33], [0.0, 2.54, 16.33], [-0.0, 0.02, 18.28], [1.95, 2.54, 18.28], [1.96, 2.26, 20.21], [-5.82, 8.75, 20.22], [0.0, 2.54, 20.25], [-7.67, 8.29, 22.19], [1.98, 2.56, 22.19], [2.02, 2.39, 24.1], [-5.77, 8.83, 24.17], [0.0, 2.5, 24.16], [0.01, 3.96, 6.66], [-1.95, 2.58, 6.65], [-1.94, 2.21, 8.5], [1.94, 4.57, 8.51], [-0.0, 6.71, 8.53], [0.01, 4.12, 10.52], [-1.95, 2.56, 10.5], [-1.95, 2.23, 12.43], [1.95, 4.58, 12.43], [-0.0, 6.68, 12.43], [-0.0, 4.15, 14.38], [-1.95, 2.54, 14.38], [-1.95, 2.23, 16.33], [1.95, 4.58, 16.33], [-0.0, 6.68, 16.33], [-0.0, 4.15, 18.28], [-1.95, 2.54, 18.28], [-1.97, 2.2, 20.24], [1.92, 4.56, 20.19], [-0.02, 6.64, 20.2], [-0.03, 4.1, 22.13], [-2.0, 2.49, 22.16], [-1.98, 2.19, 24.17], [1.96, 4.5, 24.18], [-0.15, 6.39, 24.15], [-0.71, 2.1, 43.75], [1.01, 4.02, 43.42], [-0.8, 5.54, 42.55], [-2.31, 3.35, 42.31], [-1.9, 7.16, 42.4], [-0.85, 8.43, 41.3], [2.29, 4.98, 41.18], [-3.63, 5.37, 40.13], [-0.11, 5.69, 39.92], [-2.14, 4.11, 39.71], [-0.55, 2.05, 38.99], [1.33, 3.95, 38.46], [-0.81, 6.73, 37.61], [-2.81, 4.46, 37.1], [-1.27, 2.39, 36.35], [0.62, 4.97, 36.1], [0.24, 1.19, 35.96], [1.35, 2.32, 34.83], [-1.77, 5.72, 34.9], [2.45, 3.52, 33.76], [-1.07, 3.16, 33.65], [1.31, 5.07, 33.4], [-0.63, 6.78, 32.65], [-2.66, 4.75, 32.13], [-0.2, 2.34, 31.3], [1.49, 4.38, 30.82], [-0.27, 6.23, 29.98], [-1.89, 3.89, 29.76], [-1.35, 7.77, 29.54], [-4.02, 4.99, 28.67], [3.2, 4.05, 28.73], [-3.78, 6.49, 27.53], [-0.25, 8.05, 26.22], [-2.25, 6.28, 26.05], [-0.15, 4.36, 26.06], [-2.04, 2.38, 26.01], [-2.65, 8.3, 43.75], [-4.84, 6.09, 43.42], [-6.65, 7.61, 42.55], [-4.25, 9.55, 42.31], [0.05, 0.96, 42.4], [1.1, 2.23, 41.3], [-3.55, 7.04, 41.18], [2.22, 3.3, 40.13], [-5.95, 7.76, 39.92], [-4.09, 10.31, 39.71], [-2.5, 8.25, 38.99], [-4.51, 6.02, 38.46], [-6.65, 8.8, 37.61], [-4.76, 10.66, 37.1], [-3.21, 8.59, 36.35], [-5.23, 7.04, 36.1], [-1.71, 7.39, 35.96], [-0.59, 8.52, 34.83], [-3.72, 11.92, 34.9], [-3.39, 5.59, 33.76], [-3.01, 9.36, 33.65], [-4.54, 7.14, 33.4], [-6.47, 8.84, 32.65], [-4.6, 10.95, 32.13], [-2.15, 8.54, 31.3], [-4.11, 6.64, 30.8], [-5.82, 8.52, 30.11], [-3.62, 10.1, 29.86], [0.46, 1.34, 29.67], [0.16, 2.88, 28.46], [-2.99, 7.95, 28.43], [1.89, 3.08, 27.89], [0.12, 0.49, 26.16], [2.07, 2.5, 26.1], [-3.76, 8.88, 25.98], [-5.43, 6.7, 26.18]], "relaxed_positions_A": [[0.01, 8.09, 6.66], [-1.95, 6.71, 6.65], [-1.94, 6.35, 8.5], [-1.95, 4.57, 8.51], [-3.9, 6.71, 8.53], [0.01, 8.25, 10.52], [-1.95, 6.69, 10.5], [-1.95, 6.36, 12.43], [-1.95, 4.58, 12.43], [-3.9, 6.68, 12.43], [-3.9, 4.15, 14.38], [-1.95, 6.68, 14.38], [-1.95, 6.36, 16.33], [-1.95, 4.58, 16.33], [-3.9, 6.68, 16.33], [-3.9, 4.15, 18.28], [-1.95, 6.68, 18.28], [-1.97, 6.35, 20.21], [-1.98, 4.58, 20.22], [-3.9, 6.69, 20.2], [-0.05, 8.22, 22.16], [-2.0, 6.64, 22.17], [-2.04, 6.3, 24.08], [-2.07, 4.51, 24.1], [-3.92, 6.67, 24.12], [-3.89, 8.09, 6.66], [-5.85, 6.71, 6.65], [-5.84, 6.35, 8.5], [-1.95, 8.7, 8.51], [-3.9, 10.84, 8.53], [-3.89, 8.25, 10.52], [-5.85, 6.69, 10.5], [-5.84, 6.36, 12.43], [-1.95, 8.71, 12.43], [-3.9, 10.81, 12.43], [-3.9, 8.28, 14.38], [-5.84, 6.68, 14.38], [-5.84, 6.36, 16.33], [-1.95, 8.71, 16.33], [-3.9, 10.81, 16.33], [-3.9, 8.28, 18.28], [-5.84, 6.68, 18.28], [-5.85, 6.36, 20.24], [-1.95, 8.72, 20.24], [-3.9, 10.83, 20.23], [-3.93, 8.28, 22.16], [-5.84, 6.73, 22.14], [-5.87, 6.41, 24.21], [-2.0, 8.71, 24.2], [-3.9, 10.84, 24.08], [-3.89, 12.23, 6.66], [1.95, 2.58, 6.65], [1.95, 2.21, 8.5], [-5.85, 8.7, 8.51], [-0.0, 2.58, 8.53], [-3.89, 12.38, 10.52], [1.94, 2.56, 10.5], [1.95, 2.23, 12.43], [-5.84, 8.71, 12.43], [0.0, 2.54, 12.43], [0.0, 0.02, 14.38], [1.95, 2.54, 14.38], [1.95, 2.23, 16.33], [-5.84, 8.71, 16.33], [0.0, 2.54, 16.33], [0.0, 0.02, 18.28], [1.95, 2.54, 18.28], [1.95, 2.26, 20.21], [-5.85, 8.74, 20.22], [-0.01, 2.55, 20.22], [-7.74, 8.31, 22.15], [1.92, 2.58, 22.17], [1.97, 2.35, 24.08], [-5.83, 8.8, 24.14], [-0.02, 2.52, 24.18], [0.01, 3.96, 6.66], [-1.95, 2.58, 6.65], [-1.94, 2.21, 8.5], [1.94, 4.57, 8.51], [-0.0, 6.71, 8.53], [0.01, 4.12, 10.52], [-1.95, 2.56, 10.5], [-1.95, 2.23, 12.43], [1.95, 4.58, 12.43], [0.0, 6.68, 12.43], [0.0, 4.15, 14.38], [-1.95, 2.54, 14.38], [-1.95, 2.23, 16.33], [1.95, 4.58, 16.33], [0.0, 6.68, 16.33], [0.0, 4.15, 18.28], [-1.95, 2.54, 18.28], [-1.97, 2.22, 20.24], [1.93, 4.57, 20.21], [-0.02, 6.66, 20.22], [-0.06, 4.12, 22.14], [-1.98, 2.54, 22.16], [-2.01, 2.24, 24.2], [1.92, 4.55, 24.21], [-0.11, 6.55, 24.12], [-0.51, 2.07, 43.86], [1.2, 3.99, 43.53], [-0.61, 5.51, 42.66], [-2.11, 3.32, 42.42], [-1.71, 7.13, 42.51], [-0.65, 8.4, 41.41], [2.49, 4.95, 41.29], [-3.43, 5.34, 40.24], [0.09, 5.66, 40.03], [-1.95, 4.08, 39.82], [-0.35, 2.02, 39.1], [1.53, 3.92, 38.57], [-0.61, 6.7, 37.71], [-2.62, 4.43, 37.2], [-1.07, 2.36, 36.46], [0.81, 4.94, 36.21], [0.43, 1.16, 36.07], [1.55, 2.29, 34.94], [-1.58, 5.69, 35.01], [2.65, 3.49, 33.87], [-0.87, 3.13, 33.75], [1.5, 5.04, 33.51], [-0.43, 6.75, 32.76], [-2.46, 4.72, 32.23], [-0.0, 2.31, 31.41], [1.67, 4.3, 30.93], [-0.09, 6.21, 30.11], [-1.7, 3.69, 29.88], [-1.05, 7.83, 29.71], [-3.63, 5.0, 28.77], [3.28, 4.01, 28.82], [-2.7, 6.35, 27.9], [-0.2, 8.38, 26.15], [-2.04, 6.34, 26.13], [-0.12, 4.38, 26.07], [-2.06, 2.46, 26.03], [-2.46, 8.27, 43.86], [-4.64, 6.06, 43.53], [-6.45, 7.57, 42.66], [-4.06, 9.52, 42.42], [0.24, 0.93, 42.51], [1.29, 2.2, 41.41], [-3.36, 7.01, 41.29], [2.41, 3.27, 40.24], [-5.76, 7.73, 40.03], [-3.9, 10.28, 39.82], [-2.3, 8.22, 39.1], [-4.31, 5.99, 38.57], [-6.45, 8.76, 37.71], [-4.56, 10.63, 37.2], [-3.02, 8.56, 36.46], [-5.03, 7.01, 36.21], [-1.51, 7.36, 36.07], [-0.4, 8.49, 34.94], [-3.52, 11.89, 35.01], [-3.19, 5.55, 33.87], [-2.82, 9.33, 33.75], [-4.34, 7.1, 33.51], [-6.28, 8.81, 32.76], [-4.41, 10.92, 32.23], [-1.95, 8.51, 31.41], [-3.87, 6.63, 30.92], [-5.65, 8.47, 30.19], [-3.43, 10.13, 29.91], [0.63, 1.26, 29.71], [0.29, 2.8, 28.52], [-2.61, 8.09, 28.52], [2.01, 3.01, 27.92], [0.07, 0.46, 26.12], [2.08, 2.45, 26.13], [-3.93, 8.61, 26.06], [-5.87, 6.64, 26.03]], "largest_force_eV_per_A": 0.056}, "notes_on_the_results": {"warnings": ["The joined cell has rearranged, moving an atom of Ba in Ba₂ZnO₃ by 2.9 Å, and another search could end elsewhere.", "The crystals have begun to react or mix, and the values include that. These atoms have lost at least half of their shortest bonds to their own crystal, and are bonded to the other: 2 O of Ba₂ZnO₃ (from Zn to Ti)."]}, "run_times": ["structure search with the learned potential PET-MAD and D3 (172 atoms): 518 s on 16 vCPUs (AMD EPYC).", "r²SCAN+rVV10 potentials and edges of a bulk crystal in our DFT code, 2 runs (5 to 24 atoms): 4 to 14 s each on 16 vCPUs (AMD EPYC).", "HSE06 band edges of a bulk crystal in our DFT code (5 atoms): 10 s on 16 vCPUs (AMD EPYC).", "HSE06 band edges of a bulk crystal in our DFT code (24 atoms): 9 s on 60 vCPUs (AMD EPYC).", "r²SCAN+rVV10 relaxation of a slab in our DFT code, 5 runs (72 to 172 atoms): 53 to 697 s each on 16 vCPUs (AMD EPYC, Intel Xeon).", "r²SCAN+rVV10 single point of a slab in our DFT code, 5 runs (72 to 172 atoms): 25 to 170 s each on 16 vCPUs (AMD EPYC)."]}